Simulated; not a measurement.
{"property": "local vibrational modes of a defect", "host": "quartz-type GeO₂", "formula": "GeO2", "defect": "N on a site of O paired with P on a site of Ge", "symbol": "N_O–P_Ge", "charge": "0", "space_group_of_the_host": "P3_121", "series": ["Local modes of N on a site of O paired with another defect, in quartz-type GeO₂", "Local modes of N_O–P_Ge in quartz-type GeO₂, by charge", "Local modes of N_O–P_Ge(0) across hosts"], "method": "Every value is calculated by DFT, and not measured, in the plane-wave PAW program VASP 6.6.1, and is in the meta-GGA r²SCAN unless it's under another method's name. The cell has 72 sites, on the lattice of r²SCAN in our DFT code, with one mean-value k-point, a cutoff of 500 eV and the PAW files Ge_d, N_GW_new, O_GW_new and P_GW. Each run began with a rough one in PBEsol. The form and spin that it starts from were the lowest at this charge in HSE06, in a search of many sites, shapes and spins in our DFT code, on an earlier build, in which this charge is stable for some Fermi levels. That leaves out states whose carrier spreads into the host's bands. Such a search misses a lower form in about 4% of cases. r²SCAN relaxed that start, and moved each light atom (N#2 and P#1) by ±0.02 Å along three axes. The other force constants began as the perfect supercell's in r²SCAN, with guessed springs for new bonds. Those that a local mode needs were then calculated, by further moves along it, until at least 95% of it lay along calculated moves. That analysis is by our own code. To compare methods, the screened hybrid HSE06 and the GGAs PBEsol and RPBE were each set to relax the defect in that cell, and to move it there along the highest of those modes, up to three (only the highest of a degenerate set), allowing for a small change in their shape. All keep that one lattice. Each method's own would change its values. There is no dispersion term, spin–orbit coupling, temperature or zero-point expansion of the lattice.", "lab_check": "For modes of heavier atoms, r²SCAN passed a check against 45 measured lines in semiconductors, with none in an oxide. It found no mode for one. Its harmonic values of the rest were 2.0% off on average and 9% at worst, and its changes between defects in one host were 8% off, with the right sign in 269 of the 270 that were over 3%. HSE06 was about 2% off, and PBEsol and RPBE 3 to 4% too low. Over both H and heavier atoms, 45 isotope shifts were 4.6% off. Most of the measured lines were read in abstracts, reviews and tables, and no mode in a gap of the host's bands was among them.", "known_error": "In 95 defects in oxides, nitrides and other crystals with wide gaps, a cell of about twice this size changed local modes by 0.5% on average and 2.6% at most, but for one that relaxed otherwise. A 2×2×2 k-mesh changed those of about 120 defects by 0.2% on average and 3% at most. Harder PAW files at 950 eV changed 115 defects' modes by 0.5% on average and 7% at most. Moving every atom changed three defects' by at most 0.2%. A mode near a band's edge can count as local in one cell and not in another, and one can be missed if it's weakly localised, above all in a gap, or if it lies mostly on a displaced neighbour. Under 1,000 cm⁻¹ HSE06's values, which come from its forces, are now and then rough. ", "definitions": "A local mode here lies outside the perfect crystal's phonon bands (over 1% above their top, or in a gap and 2.5% clear of them), and has at least 30% of its kinetic energy on the light atoms and their neighbours. The defect's other atoms may have modes of their own, which are given apart, and only where they were calculated and lie over 2% above the bands. The point group is that of the atoms within about 3 Å of the defect, to 0.05 Å. Modes that it makes degenerate are given as one, at their mean, since the cell's shape and its k-points can split them, and can lower the point group too. Wavenumbers are harmonic unless they're called anharmonic, and are for each element's commonest isotope. Whether a mode shows in infrared absorption or Raman scattering isn't calculated. A light atom's force constants and own wavenumbers are with every other atom held, along its three principal axes, and aren't lines of a spectrum. Its quartiles are those of the wavenumbers among which its kinetic energy along that axis is shared once all atoms move. Inside the host's bands these are rough, since they rest mostly on the perfect crystal's force constants, and are no sharp lines. A small v is a vacancy.", "notes": ["The perfect host's force constants were calculated with the PAW file Ge_d_GW in place of Ge_d."], "structure_in_r²SCAN": {"shape": "One P lies on a 4-fold site of Ge, with 1 N at 1.54 Å and 3 O at 1.58 Å. One N lies on a 2-fold site of O, with 1 P at 1.54 Å and 1 Ge at 1.75 Å. Those two atoms are 1.54 Å apart.", "point_group": "C1", "atoms_Å": {"P#1": "0.000 0.000 0.000", "N#2": "-0.149 -0.920 1.228", "O#3": "1.455 0.281 -0.545", "O#4": "-0.562 1.435 0.348", "O#5": "-0.757 -0.461 -1.314", "Ge#6": "0.891 -2.228 1.762", "Ge#7": "-2.428 -0.329 -1.895"}, "largest_force_left_eV/Å": 0.005}, "electrons_in_r²SCAN": {"net_spin_μB": 0, "least_gap_within_one_spin_at_the_k_point_eV": 3.38, "energies_of_other_net_spins_above_it_unrelaxed_eV": {"2 μB": 3.98}}, "top_of_the_host's_phonon_bands_in_r²SCAN": "985 cm⁻¹, from the force constants of a perfect cell of 126 sites. Those lack the long-range field of the longest longitudinal optical waves, which may lie higher, or in a gap. Without that field a gap among the optical bands can also close, and a mode in it then isn't listed.", "local_modes": [{"r²SCAN_wavenumber_cm⁻¹": 1256, "degeneracy": 1, "lies": "27% above the host's phonon bands", "motion": "It's shared by P#1 and N#2.", "shares_of_its_kinetic_energy": {"N#2": 0.76, "P#1": 0.21}, "moves_for_a_longest_of_1": {"P#1": "0.02 0.21 -0.28", "N#2": "0.15 -0.71 0.69"}, "changes_of_bonds_with_those_moves": {"P#1–N#2": 1.31, "N#2–Ge#6": -0.87, "P#1–O#3": -0.18, "P#1–O#4": -0.1, "P#1–O#5": -0.17}, "direction_of_N#2's_move": "47° from the c axis", "isotopes_in_r²SCAN": [{"change": "¹⁵N in place of ¹⁴N at N#2", "wavenumber_cm⁻¹": 1224, "shift_cm⁻¹": -31.9}], "by_method_cm⁻¹": {"r²SCAN": 1256, "HSE06": 1285, "PBEsol": 1223, "RPBE": 1201}, "methods'_range_as_%_of_their_mean": 6.8}, {"r²SCAN_wavenumber_cm⁻¹": 1011, "degeneracy": 1, "lies": "3% above the host's phonon bands, but so near them that the longest longitudinal optical waves, which the cell lacks, may reach it", "shares_of_its_kinetic_energy": {"O#3": 0.38, "O#5": 0.31, "P#1": 0.1, "O#4": 0.06, "N#2": 0.03}, "moves_for_a_longest_of_1": {"P#1": "-0.13 -0.05 0.33", "N#2": "0.12 -0.24 0.16", "O#3": "0.87 -0.01 -0.49", "O#4": "-0.20 0.30 0.18", "O#5": "-0.62 -0.16 -0.63", "Ge#6": "-0.04 0.06 -0.02", "Ge#7": "0.04 0.00 0.02"}, "changes_of_bonds_with_those_moves": {"N#2–Ge#6": -0.37, "P#1–O#3": 1.21, "P#1–O#4": 0.32, "P#1–O#5": 1.07}, "isotopes_in_r²SCAN": [{"change": "¹⁵N in place of ¹⁴N at N#2", "wavenumber_cm⁻¹": 1010, "shift_cm⁻¹": -1.2}], "by_method_cm⁻¹": {"r²SCAN": 1011, "HSE06": 1041, "PBEsol": 978, "RPBE": 951}, "methods'_range_as_%_of_their_mean": 9.0}, {"r²SCAN_wavenumber_cm⁻¹": 731, "degeneracy": 1, "lies": "in the gap between the host's phonon bands, from 613 to 855 cm⁻¹", "motion": "It's shared by P#1 and N#2.", "shares_of_its_kinetic_energy": {"N#2": 0.34, "P#1": 0.27, "O#4": 0.16, "Ge#6": 0.08, "O#3": 0.05, "O#5": 0.04}, "moves_for_a_longest_of_1": {"P#1": "0.15 0.35 -0.46", "N#2": "-0.83 0.54 0.14", "O#3": "0.25 -0.18 -0.17", "O#4": "-0.22 -0.26 0.53", "O#5": "-0.30 -0.10 0.07", "Ge#6": "0.14 -0.15 0.06", "Ge#7": "0.05 0.00 0.01"}, "changes_of_bonds_with_those_moves": {"P#1–N#2": 0.46, "N#2–Ge#6": 1.06, "P#1–O#4": -0.21}, "direction_of_N#2's_move": "82° from the c axis", "isotopes_in_r²SCAN": [{"change": "¹⁵N in place of ¹⁴N at N#2", "wavenumber_cm⁻¹": 723, "shift_cm⁻¹": -8.3}], "by_method_cm⁻¹": {"r²SCAN": 731, "HSE06": 741, "PBEsol": 708, "RPBE": 703}, "methods'_range_as_%_of_their_mean": 5.3}, {"r²SCAN_wavenumber_cm⁻¹": 669, "degeneracy": 1, "lies": "in the gap between the host's phonon bands, from 613 to 855 cm⁻¹", "shares_of_its_kinetic_energy": {"P#1": 0.29, "O#5": 0.25, "O#3": 0.14, "O#4": 0.14, "Ge#7": 0.06, "N#2": 0.04}, "moves_for_a_longest_of_1": {"P#1": "0.22 0.56 0.50", "N#2": "0.13 -0.27 -0.30", "O#3": "-0.30 -0.53 -0.43", "O#4": "-0.43 -0.04 0.61", "O#5": "0.89 -0.42 -0.17", "Ge#6": "-0.03 0.04 0.00", "Ge#7": "-0.21 0.05 -0.05"}, "changes_of_bonds_with_those_moves": {"P#1–N#2": -0.13, "N#2–Ge#6": -0.24, "P#1–O#3": -0.35, "P#1–O#4": -0.29, "P#1–O#5": 0.52}, "direction_of_P#1's_move": "50° from the c axis", "isotopes_in_r²SCAN": [{"change": "¹⁵N in place of ¹⁴N at N#2", "wavenumber_cm⁻¹": 668, "shift_cm⁻¹": -0.9}]}, {"r²SCAN_wavenumber_cm⁻¹": 428, "degeneracy": 1, "lies": "in the gap between the host's phonon bands, from 330 to 444 cm⁻¹", "shares_of_its_kinetic_energy": {"O#4": 0.33, "P#1": 0.15, "N#2": 0.13, "O#5": 0.09, "O#3": 0.07, "Ge#6": 0.04}, "moves_for_a_longest_of_1": {"P#1": "-0.19 0.41 -0.17", "N#2": "-0.06 -0.23 -0.63", "O#3": "0.07 -0.45 0.16", "O#4": "0.17 0.79 -0.59", "O#5": "-0.19 -0.44 0.16", "Ge#6": "0.10 -0.12 0.05", "Ge#7": "0.06 0.01 0.02"}, "changes_of_bonds_with_those_moves": {"N#2–Ge#6": 0.21, "P#1–O#4": 0.13}, "isotopes_in_r²SCAN": [{"change": "¹⁵N in place of ¹⁴N at N#2", "wavenumber_cm⁻¹": 426, "shift_cm⁻¹": -1.8}, {"change": "¹⁸O in place of ¹⁶O at O#4", "wavenumber_cm⁻¹": 419, "shift_cm⁻¹": -8.7}]}, {"r²SCAN_wavenumber_cm⁻¹": 414, "degeneracy": 1, "lies": "in the gap between the host's phonon bands, from 330 to 444 cm⁻¹", "shares_of_its_kinetic_energy": {"O#3": 0.23, "O#5": 0.19, "N#2": 0.15, "P#1": 0.12, "O#4": 0.12}, "moves_for_a_longest_of_1": {"P#1": "0.28 0.21 0.40", "N#2": "-0.57 -0.58 -0.28", "O#3": "0.44 0.71 0.55", "O#4": "-0.69 -0.05 -0.23", "O#5": "-0.33 0.08 0.84", "Ge#7": "-0.11 0.01 -0.04"}, "changes_of_bonds_with_those_moves": {"P#1–O#3": 0.19}, "isotopes_in_r²SCAN": [{"change": "¹⁵N in place of ¹⁴N at N#2", "wavenumber_cm⁻¹": 412, "shift_cm⁻¹": -2.1}]}, {"r²SCAN_wavenumber_cm⁻¹": 390, "degeneracy": 1, "lies": "in the gap between the host's phonon bands, from 330 to 444 cm⁻¹", "shares_of_its_kinetic_energy": {"O#3": 0.24, "O#5": 0.22, "P#1": 0.17, "Ge#7": 0.09, "N#2": 0.06, "O#4": 0.05, "Ge#6": 0.02}, "moves_for_a_longest_of_1": {"P#1": "-0.48 0.12 0.35", "N#2": "-0.45 -0.07 0.28", "O#3": "-0.80 -0.15 -0.57", "O#4": "-0.34 0.25 -0.18", "O#5": "-0.26 0.91 0.12", "Ge#6": "0.09 -0.10 0.04", "Ge#7": "0.27 -0.02 0.07"}, "changes_of_bonds_with_those_moves": {"N#2–Ge#6": 0.27, "P#1–O#5": -0.14}, "isotopes_in_r²SCAN": [{"change": "¹⁵N in place of ¹⁴N at N#2", "wavenumber_cm⁻¹": 389, "shift_cm⁻¹": -0.9}]}], "light_atoms_in_r²SCAN": [{"atom": "N#2", "neighbours_Å": {"P#1": 1.542, "Ge#6": 1.755}, "angle_between_them_°": 129, "principal_axes": [{"axis": "0.19 -0.72 0.66", "force_constant_eV/Å²": 66.1, "own_wavenumber_cm⁻¹": 1133, "quartiles_cm⁻¹": [1260, 1260, 1260]}, {"axis": "0.83 -0.24 -0.50", "force_constant_eV/Å²": 15.3, "own_wavenumber_cm⁻¹": 546, "quartiles_cm⁻¹": [390, 510, 730]}, {"axis": "0.52 0.65 0.56", "force_constant_eV/Å²": 4.76, "own_wavenumber_cm⁻¹": 304, "quartiles_cm⁻¹": [150, 260, 410]}]}, {"atom": "P#1", "neighbours_Å": {"N#2": 1.542, "O#3": 1.579, "O#4": 1.58, "O#5": 1.585}, "principal_axes": [{"axis": "-0.09 -0.54 0.84", "force_constant_eV/Å²": 69.5, "own_wavenumber_cm⁻¹": 781, "quartiles_cm⁻¹": [390, 730, 1010]}, {"axis": "-0.72 0.62 0.32", "force_constant_eV/Å²": 51.3, "own_wavenumber_cm⁻¹": 671, "quartiles_cm⁻¹": [390, 630, 890]}, {"axis": "0.69 0.57 0.44", "force_constant_eV/Å²": 45.3, "own_wavenumber_cm⁻¹": 631, "quartiles_cm⁻¹": [260, 630, 670]}]}], "bonds_by_method_Å": {"P#1–N#2": {"r²SCAN": 1.542, "HSE06": 1.536, "PBEsol": 1.552, "RPBE": 1.559}}, "host_crystal": {"primitive_cell_Å": ["4.9873 0.0000 0.0000", "-2.4936 4.3191 0.0000", "0.0000 0.0000 5.6746"], "supercell_matrices": {"72 sites": [[-1, -2, -1], [1, 2, -1], [2, 0, 1]]}}, "run_times": ["r²SCAN relaxation, force constants and local modes, in VASP, in the small cell (72 atoms): 7,934 s on 16 vCPUs (Intel Xeon).", "HSE06 relaxation and displacements, in VASP, in the small cell (72 atoms): 3,817 s on 32 vCPUs (AMD EPYC).", "PBEsol relaxation and displacements, in VASP, in the small cell (72 atoms): 887 s on 16 vCPUs (AMD EPYC).", "RPBE relaxation and displacements, in VASP, in the small cell (72 atoms): 1,086 s on 16 vCPUs (AMD EPYC).", "r²SCAN single point at another spin, in VASP, in the small cell (72 atoms): 238 s on 16 vCPUs (Intel Xeon)."]}